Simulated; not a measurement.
{"reaction": "Ru(dmbd)(CO)2 + HBr → RuH(dmbd)Br(CO)2", "what": "Oxidative addition in the gas: the metal inserts into the Br–H bond of HBr.", "abbreviations": {"dmbd": "2,3-dimethylbutadiene, C6H10"}, "about": "One reaction of two uncharged molecules in the gas. The first is a precursor for atomic layer or chemical vapour deposition, a fragment of one or the product of its earlier exchanges, and the other a co-reactant, etchant, by-product or radical that it may meet. Such reactions run where doses overlap, and are only analogues of those on a surface. The reaction was listed by rule, so the same pair may react faster in another way, and its molecules may never have been made. Each is taken as a monomer, though some, such as BH3 and many of Al's, dimerise. Formulas show which atoms are joined, and no multiple bonds.", "method": {"program": "PySCF 2.15.1, in Gaussian basis sets with density fitting. Elements beyond Kr have scalar-relativistic core potentials, and lighter ones no relativity.", "search": "The learned potential OrbMol-v2 searched each molecule's shapes, conformers and spins. It sought the path from random guesses with the bonds half made, and by drawing the free molecules together, and followed each saddle down on both sides. Isomers of one complex are taken to interconvert freely.", "structures": "The lowest few forms of each molecule and the lowest path's saddles were relaxed in ωB97X-D3(BJ), in def2-TZVP with def2-SVP on C and H. So were that path's intermediates, and the reactants' complex and the deepest one where the potential binds them by over 34 kJ/mol, in one whole spin. That functional also gave the harmonic vibrations (by finite differences), the dipoles, the Mayer bond orders and the Hirshfeld charges, whose free atoms are spherical, spin-restricted Hartree–Fock ones.", "energies": "Single points on those structures in def2-TZVPD, with no counterpoise correction. ωB97M-V is the main method, and each molecule has the spin that is lowest in it. Open shells are unrestricted, and so is a singlet saddle, pair's complex or molecule with a partly filled d shell, where ωB97X-D3(BJ) finds that lower. Those states were tested for stability only in that functional, from which the others start. The d⁰ molecules of Cr, Ru and Os were tested too, unless a doubt says otherwise, but are taken as open shells only where all four functionals prefer that by 8 kJ/mol or more, since exact exchange favours it. Other singlet molecules are restricted and untested. r²SCAN has no exact exchange, and usually puts barriers too low. Spin–orbit coupling is left out, but for the levels of free O, OH and halogen atoms, which are from separate first-order PBE0 runs in our DFT code.", "thermal_terms": "Ideal gases at 1 bar, of rigid rotors with unscaled harmonic vibrations, each in one conformer. The entropy of modes under about 100 cm⁻¹ is damped by Grimme's formula. All the methods share these terms.", "rates": "Transition-state theory from the free reactants over each saddle, with Eckart's tunnelling. That is in series with their meeting, as hard spheres 5 Å across, and with the products' parting, by detailed balance with such a meeting (or for a single product, with its falling apart at kT/h). They're forward rates, in the limit of high pressure, with any complex in a steady state. An error of 10 kJ/mol changes one eightfold at 300 °C. The shared entropies' error can be tenfold too, and isn't in the spread."}, "known_errors": ["Against measurements on small molecules, ωB97M-V missed three of our five marks. Its reaction enthalpies are off by 7 kJ/mol on average (8%) in 27 cases with no transition metal, which passed, and by 20 (24%) in 14 with one, which missed. Its 16 rates of abstraction are off threefold on average, which passed. Its 12 other rates are off twentyfold, and their changes between like cases by 106%, which missed. The worst are its only two of transition metals: Ti(NMe2)4 with NH3 is ten million times too slow, for no known reason, and Fe(CO)4 with H2, which changes spin, 20,000 times too fast. Its 20 activation energies are off by 7 kJ/mol (42%), which missed. In that order CCSD(T), which lacks that Ti case, is off by 6%, 16%, elevenfold, eightfold and 21%. Four more cases have no calculated rate. Nearly all the rates are of silanes and germanes, and none is of Mo, W, Ru, Rh or Ir, nor of an exchange between centres, a silylation, an addition to an oxo or a transfer of O.", "In 47 random cases with a rate, most of them small, a separate search from other random starts gave one over ten times higher in 1 (2%), by 300,000 times, and over ten times lower in 2.", "DFT refines only the potential's lowest saddle for a stage, unless that fails. "], "molecules": {"Ru(dmbd)(CO)2": {"spin": "singlet", "charges_e": ["Ru +0.30"], "dipole_D": 3.22, "symmetry_number": 1}, "HBr": {"spin": "singlet", "reacting_bonds": ["Br–H 1.42 Å, order 0.99"], "charges_e": ["Br -0.10"], "dipole_D": 0.95, "symmetry_number": 1}, "RuH(dmbd)Br(CO)2": {"search": "This form is from a further search, which started from a like molecule's form. It's 21 kJ/mol under the first search's in ωB97M-V, from which the path was sought.", "spin": "singlet", "reacting_bonds": ["Ru–Br 2.58 Å, order 0.81", "Ru–H 1.59 Å, order 0.79"], "charges_e": ["Ru +0.29"], "dipole_D": 6.77, "symmetry_number": 1}}, "the_parted_bond_in_the_product": "Br–H 4.11 Å, order 0.03", "reaction_enthalpy_at_298_K_kJ_mol": {"ωB97M-V": -136.9, "PW6B95-D3(BJ)": -123.6, "PBE0-D3(BJ)": -124.5, "r²SCAN-D4": -126.4, "range": "13.3 kJ/mol, 10% of their mean size", "signs": "agree"}, "of_which_zero_point_kJ_mol": 11.1, "reaction_entropy_at_298_K_J_mol_K": -160.5, "ωB97M-V_reaction_free_energy_at_1_bar_kJ_mol": {"100 °C": -76.8, "200 °C": -60.5, "300 °C": -44.4, "400 °C": -28.3}, "paths": [{"whole_spin": "singlet", "tries": 88, "path": "The lowest found. A lower one may exist.", "stages": [{"no_barrier": "On the potential the free reactants can fall together into the product with no barrier. ωB97X-D3(BJ) single points at 21 places on that approach, from +5 to -122 kJ/mol over those molecules in their lowest spins, show none over 4 kJ/mol, though one between two of them wouldn't show, and that functional and basis tend to bind more than ωB97M-V does."}], "lowest_complexes_found": [{"what": "the reactants' complex", "enthalpy_over_the_free_reactants_at_298_K_kJ_mol": {"ωB97M-V": -52.6, "PW6B95-D3(BJ)": -45.9, "PBE0-D3(BJ)": -51.2, "r²SCAN-D4": -48.2, "range": "6.7 kJ/mol, 14% of their mean size", "signs": "agree"}, "entropy_at_298_K_J_mol_K": -140.1, "parting": ["Br–H 1.43 Å, order 0.95"], "forming": ["Ru–Br 2.62 Å, order 0.41", "Ru–H 3.29 Å, order 0.00"], "charge_on_the_first_reactants_atoms_e": -0.18}]}], "rates": {"no_saddle": "The methods enter only by the reaction's free energy, so their agreement says nothing of the rate's error.", "°C": [100, 200, 300, 400], "log10_rate_constant_cm3_per_molecule_and_s": {"hard spheres": [-9.5, -9.5, -9.5, -9.4]}, "ωB97M-V_log10_chance_per_collision": [0.0, 0.0, 0.0, 0.0], "ωB97M-V_limited_at_300_°C_by": "the reactants' meeting, so this is only a ceiling, and the need to line up can make the real rate far lower"}, "doubts": ["A single product has to lose its energy in collisions, so at a reactor's low pressure the rate can be far lower, or the product may fall apart in another way.", "Some of these results are doubtful; see the notes after them."], "notes_on_the_results": {"doubts": ["The product's values are for its lowest isomer, whose new ligands are 160° apart. The path may end in a higher isomer that has them side by side, and no way between the two was sought."]}, "run_times": ["search over shapes, conformers and spins, with the learned potential OrbMol-v2, 3 runs (2 to 23 atoms): 14 to 123 s each on 4 vCPUs (AMD EPYC, Intel Xeon).", "ωB97X-D3(BJ) relaxations and vibrations, and single points in four functionals, in PySCF (21 atoms): 2,797 s on 8 vCPUs (AMD EPYC).", "ωB97X-D3(BJ) relaxations and vibrations, and single points in four functionals, in PySCF (2 atoms): 10 s on 4 vCPUs (AMD EPYC).", "ωB97X-D3(BJ) relaxations and vibrations, and single points in four functionals, in PySCF, 2 runs (23 atoms): 2,898 to 5,370 s each on 16 vCPUs (AMD EPYC).", "search for a reaction's path, with the learned potential OrbMol-v2 (23 atoms): 1,070 s on 16 vCPUs (AMD EPYC).", "ωB97X-D3(BJ) single points along a path, in PySCF (23 atoms): 850 s on 16 vCPUs (AMD EPYC).", "ωB97X-D3(BJ) relaxation of a complex, its vibrations, and single points in four functionals, in PySCF (23 atoms): 3,126 s on 16 vCPUs (AMD EPYC)."]}